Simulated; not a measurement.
{"stack": "amorphous Al₂O₃ on amorphous In₃GaZn₂O₈", "model": "The clean cell has 270 atoms and is 11.0 × 11.0 Å in the plane. It repeats 15 Å of amorphous In₃GaZn₂O₈ and 12 Å of amorphous Al₂O₃, with no vacuum. The periodic stack has 15 Å of amorphous In₃GaZn₂O₈ and 12 Å of amorphous Al₂O₃, with two abrupt interfaces and no hydrogen. Both glasses were melted and quenched together, with walls to keep their cations from mixing, on the learned potential NEP89, and then annealed on the learned potential PET-MAD, while a restraint kept the layers from polarising along the normal. This one was chosen from 8 that r²SCAN relaxed, by their energies, gaps, built-in fields and odd coordinations. It was quenched as InGaZnO₄, and In then replaced half of the Ga, evenly in depth and on the sites with more neighbours. r²SCAN aged it by keeping whichever of 882 local disturbances lowered it, and relaxed its atoms and its period at a fixed area. The glass rearranged on that replacement, with atoms moving by up to 2.1 Å, so a site may have other neighbours than in the InGaZnO₄ stack. It is one model of many possible local structures.", "method": "Plane-wave PAW DFT, with waves that fade out about a cutoff of 510 eV and end at 561, the one k-point (¼, ¼, ¼) and 0.01 eV of Gaussian smearing. The meta-GGA r²SCAN and the screened hybrid HSE06 each relaxed all the atoms, at a fixed lattice. A layer's band edges are calculated apart, in the same functional on a k-mesh, and lined up by the potential at its inner atoms. They are the bulk material's, and lack a thin layer's confinement, though a monolayer's are those of the lone sheet. A crystal's have r²SCAN's shift from spin–orbit coupling, which nothing else has, and a glass's lie in the tails of its bands. The edges of amorphous In₃GaZn₂O₈ are the mean highest filled and lowest empty levels of 6 bulk cells of about 110 atoms. They lie in its bands' tails, lack spin–orbit coupling, and in HSE06 scatter by 0.06 and 0.04 eV. Learned potentials quenched those cells, which were picked from more for a low energy and a wide gap, and DFT relaxed them. The edges of amorphous Al₂O₃ are the mean highest filled and lowest empty levels of 6 bulk cells of about 110 atoms. They lie in its bands' tails, lack spin–orbit coupling, and in HSE06 scatter by 0.16 and 0.10 eV. Learned potentials quenched those cells, which were picked from more for a low energy and a wide gap, and DFT relaxed them.", "known_errors": "Against 36 measured valence offsets at insulators, HSE06 was 0.73 eV off on average (36% of their size), mostly too low. That missed our marks, but beat predicting no change between like cases. Against 21 measured barriers for electrons, counted from either edge of the channel, HSE06 was 0.62 eV off on average (19% of their size). That missed our marks, but beat predicting no change between like cases. Laboratories differ by over 1 eV on several of these pairs, and many samples have an interlayer that these stacks lack. So small an interface with a glass has a dipole of its own: over the unstrained models of SiO₂ on Si(001), HSE06's barrier for holes runs from 3.4 to 4.1 eV, a range of 18%.", "band_offsets": [{"at": "interface 1, amorphous In₃GaZn₂O₈ under amorphous Al₂O₃", "from": "amorphous In₃GaZn₂O₈", "into": "amorphous Al₂O₃", "barrier for holes, eV": {"HSE06": -0.17, "HISS": -0.09, "TASK": -0.06, "r²SCAN": -0.16}, "barrier for electrons, eV": {"HSE06": 3.35, "HISS": 3.41, "TASK": 4.1, "r²SCAN": 3.35}}, {"at": "interface 2, amorphous In₃GaZn₂O₈ over amorphous Al₂O₃", "from": "amorphous In₃GaZn₂O₈", "into": "amorphous Al₂O₃", "barrier for holes, eV": {"HSE06": 0.51, "HISS": 0.61, "TASK": 0.64, "r²SCAN": 0.52}, "barrier for electrons, eV": {"HSE06": 2.66, "HISS": 2.71, "TASK": 3.41, "r²SCAN": 2.67}}], "layers": [{"material": "amorphous In₃GaZn₂O₈", "heights_angstrom": [0.0, 14.6], "bulk_gap_eV": {"HSE06": 2.26, "HISS": 3.19, "TASK": 2.07, "r²SCAN": 1.18}, "HSE06's slope of an electron's energy along z, eV/nm, by a fit that is drawn towards zero where the sites scatter": -0.07}, {"material": "amorphous Al₂O₃", "heights_angstrom": [14.6, 26.2], "bulk_gap_eV": {"HSE06": 5.44, "HISS": 6.51, "TASK": 6.12, "r²SCAN": 4.37}, "HSE06's slope of an electron's energy along z, eV/nm, by a fit that is drawn towards zero where the sites scatter": -0.5}], "this_cell's_own_gap_at_its_k_point_eV": {"HSE06": 2.98, "HISS": 3.83, "TASK": 2.75, "r²SCAN": 1.88}, "structure_in_HSE06": {"lattice_angstrom": [[11.0, 0.0, 0.0], [0.0, 11.0, 0.0], [0.0, 0.0, 26.198]], "symbols": ["Ga", "Ga", "In", "In", "Ga", "In", "Ga", "Ga", "In", "In", "Ga", "In", "In", "In", "Ga", "Ga", "In", "Ga", "In", "Ga", "In", "In", "In", "In", "In", "In", "In", "In", "In", "In", "In", "In", "In", "In", "In", "In", "In", "In", "In", "In", "Zn", "Zn", "Zn", "Zn", "Zn", "Zn", "Zn", "Zn", "Zn", "Zn", "Zn", "Zn", "Zn", "Zn", "Zn", "Zn", "Zn", "Zn", "Zn", "Zn", "O", "O", "O", "O", "O", "O", "O", "O", "O", "O", "O", "O", "O", "O", "O", "O", "O", "O", "O", "O", "O", "O", "O", "O", "O", "O", "O", "O", "O", "O", "O", "O", "O", "O", "O", "O", "O", "O", "O", "O", "O", "O", "O", "O", "O", "O", "O", "O", "O", "O", "O", "O", "O", "O", "O", "O", "O", "O", "O", "O", "O", "O", "O", "O", "O", "O", "O", "O", "O", "O", "O", "O", "O", "O", "O", "O", "O", "O", "O", "O", "Al", "Al", "Al", "Al", "Al", "Al", "Al", "Al", "Al", "Al", "Al", "Al", "Al", "Al", "Al", "Al", "Al", "Al", "Al", "Al", "Al", "Al", "Al", "Al", "Al", "Al", "Al", "Al", "Al", "Al", "Al", "Al", "Al", "Al", "Al", "Al", "Al", "Al", "Al", "Al", "Al", "Al", "Al", "Al", "Al", "Al", "Al", "Al", "Al", "Al", "Al", "Al", "O", "O", "O", "O", "O", "O", "O", "O", "O", "O", "O", "O", "O", "O", "O", "O", "O", "O", "O", "O", "O", "O", "O", "O", "O", "O", "O", "O", "O", "O", "O", "O", "O", "O", "O", "O", "O", "O", "O", "O", "O", "O", "O", "O", "O", "O", "O", "O", "O", "O", "O", "O", "O", "O", "O", "O", "O", "O", "O", "O", "O", "O", "O", "O", "O", "O", "O", "O", "O", "O", "O", "O", "O", "O", "O", "O", "O", "O"], "positions_angstrom": [[0.93, 9.46, 8.23], [10.13, 8.06, 10.34], [4.46, 7.48, 12.29], [0.66, 4.42, 4.31], [5.74, 5.3, 1.05], [4.8, 5.21, 10.04], [9.9, 8.97, 13.31], [0.84, 1.46, 13.6], [8.25, 3.52, 0.4], [3.97, 10.08, 9.85], [5.9, 2.04, 14.22], [2.45, 9.45, 13.66], [4.01, 2.52, 8.7], [7.11, 8.51, 14.6], [10.33, 0.08, 3.51], [2.35, 1.53, 3.48], [6.31, 2.88, 5.62], [2.96, 2.82, 11.57], [5.37, 2.12, 2.77], [10.21, 7.72, 4.11], [8.88, 8.4, 6.83], [7.26, 10.69, 4.16], [3.12, 3.88, 6.23], [3.89, 8.25, 7.12], [9.14, 1.09, 15.22], [0.1, 6.0, 1.42], [2.58, 3.75, 0.66], [9.38, 9.09, 1.08], [6.45, 10.75, 8.0], [0.37, 2.99, 9.11], [9.2, 2.98, 11.89], [3.46, 7.46, 1.09], [8.97, 4.97, 6.06], [6.44, 6.9, 4.58], [4.26, 9.43, 3.58], [7.78, 2.77, 8.85], [9.16, 1.04, 6.49], [6.55, 8.13, 9.86], [9.27, 0.09, 10.2], [1.39, 5.34, 11.85], [2.26, 7.51, 9.82], [2.32, 7.09, 4.3], [5.95, 1.65, 10.93], [5.51, 10.33, 12.8], [8.88, 2.7, 3.54], [6.93, 0.22, 0.8], [3.84, 4.47, 14.39], [8.47, 5.72, 2.73], [1.33, 9.71, 1.95], [5.86, 5.47, 7.31], [0.06, 2.41, 1.61], [1.19, 9.48, 5.39], [1.55, 0.43, 10.66], [0.38, 6.57, 7.07], [3.6, 0.34, 0.77], [8.63, 5.58, 9.25], [1.16, 1.59, 6.53], [4.13, 5.17, 3.42], [7.84, 6.42, 12.16], [4.33, 0.5, 6.05], [2.04, 1.15, 16.89], [7.27, 5.69, 15.37], [0.26, 9.43, 3.64], [6.35, 0.49, 5.99], [5.86, 0.13, 2.43], [1.31, 8.02, 19.17], [8.55, 7.13, 5.0], [1.16, 10.65, 6.88], [1.01, 4.92, 25.98], [7.97, 1.68, 10.89], [5.89, 2.87, 20.97], [10.18, 9.13, 8.79], [4.97, 6.45, 24.1], [3.71, 9.53, 12.01], [8.11, 2.94, 6.75], [9.47, 7.48, 2.4], [8.86, 10.49, 2.58], [1.79, 3.77, 10.4], [7.48, 4.78, 19.87], [1.31, 7.71, 1.13], [1.83, 9.63, 9.84], [0.64, 4.32, 17.04], [1.35, 10.97, 14.56], [8.68, 7.59, 13.51], [4.59, 3.26, 10.71], [5.56, 2.4, 23.69], [0.58, 6.49, 3.61], [0.87, 0.79, 2.57], [6.58, 4.64, 25.59], [0.51, 6.91, 10.64], [2.94, 8.69, 5.23], [7.44, 1.79, 25.64], [9.25, 5.16, 1.03], [0.33, 10.06, 0.2], [4.52, 2.39, 6.61], [6.0, 3.19, 1.14], [9.32, 3.37, 24.6], [6.61, 6.42, 17.97], [9.8, 0.33, 24.56], [10.04, 1.47, 4.62], [5.25, 1.58, 15.94], [9.82, 9.51, 11.52], [3.19, 6.32, 11.05], [6.08, 10.16, 10.17], [0.86, 5.69, 14.0], [7.71, 2.42, 14.47], [0.43, 1.93, 21.28], [3.96, 10.94, 23.28], [3.27, 9.67, 1.75], [7.18, 8.73, 7.97], [2.06, 9.85, 21.55], [7.94, 4.55, 12.63], [10.19, 7.26, 15.87], [7.54, 9.47, 0.24], [8.07, 8.48, 16.63], [3.3, 2.03, 1.92], [10.02, 1.42, 13.31], [3.99, 3.39, 25.3], [0.61, 8.4, 13.75], [2.33, 0.61, 25.55], [6.53, 5.67, 2.75], [7.83, 0.42, 16.8], [1.85, 6.33, 22.8], [0.99, 0.43, 23.43], [3.41, 6.81, 20.55], [3.53, 0.34, 4.29], [0.12, 4.85, 6.28], [9.19, 2.25, 1.71], [3.29, 1.04, 9.97], [10.83, 4.0, 12.44], [7.17, 1.95, 3.95], [4.38, 8.01, 9.21], [0.28, 9.73, 16.94], [9.44, 4.49, 15.06], [5.53, 7.18, 0.61], [5.17, 0.76, 25.82], [4.2, 2.05, 18.46], [6.2, 8.54, 12.73], [3.6, 8.29, 22.58], [2.13, 2.82, 7.76], [3.77, 10.52, 21.48], [1.67, 8.18, 22.39], [5.67, 2.58, 25.59], [1.35, 3.12, 22.09], [5.06, 1.58, 19.97], [9.75, 8.97, 16.31], [4.07, 9.42, 18.34], [0.98, 8.41, 25.62], [10.95, 4.23, 14.16], [6.35, 10.03, 20.28], [4.8, 7.8, 21.29], [10.41, 10.01, 23.43], [2.37, 5.2, 16.71], [7.26, 4.47, 18.12], [0.51, 0.59, 25.35], [9.42, 5.07, 19.95], [6.53, 8.28, 17.5], [7.53, 9.61, 22.64], [6.49, 1.72, 22.3], [6.51, 5.78, 24.24], [6.11, 4.67, 21.33], [0.08, 5.78, 22.52], [2.69, 6.98, 18.95], [4.54, 2.88, 16.96], [8.8, 4.13, 22.98], [4.1, 7.92, 24.21], [9.47, 10.38, 20.26], [1.82, 10.53, 16.27], [0.73, 7.1, 14.95], [0.06, 3.83, 24.97], [9.77, 3.59, 17.39], [1.22, 2.65, 16.51], [2.62, 0.87, 23.88], [7.19, 6.83, 19.7], [2.92, 5.53, 21.65], [1.09, 4.39, 19.08], [9.2, 7.4, 24.41], [6.15, 0.07, 16.31], [7.51, 4.21, 14.3], [3.62, 7.63, 15.86], [6.5, 8.22, 25.81], [8.96, 5.97, 15.96], [7.91, 1.25, 18.35], [2.53, 1.15, 18.72], [5.39, 10.82, 24.33], [0.82, 9.64, 18.67], [8.53, 1.53, 24.26], [10.88, 1.88, 19.54], [10.64, 7.47, 19.91], [0.93, 0.21, 21.47], [4.12, 3.42, 23.52], [5.76, 5.86, 16.41], [5.35, 1.22, 12.7], [7.51, 7.13, 24.83], [5.17, 6.93, 6.26], [8.9, 6.84, 20.03], [0.71, 8.82, 23.86], [1.05, 3.97, 2.27], [6.46, 0.64, 19.16], [0.77, 0.23, 19.56], [10.39, 10.43, 21.74], [2.53, 5.32, 18.46], [8.82, 10.17, 5.6], [0.94, 2.9, 14.74], [8.04, 2.9, 17.83], [9.43, 3.83, 9.72], [0.13, 7.46, 21.62], [5.34, 9.11, 24.81], [2.78, 8.05, 25.35], [8.89, 5.18, 17.55], [3.33, 0.92, 20.4], [9.81, 4.66, 21.63], [10.14, 9.12, 19.28], [10.22, 7.78, 25.79], [5.73, 4.19, 17.24], [5.67, 3.88, 14.26], [5.91, 6.43, 20.88], [10.89, 1.29, 10.33], [5.55, 0.41, 21.38], [9.32, 0.91, 19.37], [1.42, 2.59, 18.81], [9.77, 5.91, 23.75], [1.81, 4.34, 20.91], [6.82, 4.81, 8.92], [9.41, 9.94, 14.83], [4.04, 5.77, 15.92], [2.68, 5.26, 4.83], [10.19, 3.52, 19.18], [10.38, 2.08, 16.69], [3.83, 7.76, 17.87], [6.14, 8.93, 4.19], [1.78, 2.57, 4.89], [4.51, 9.4, 20.14], [7.95, 10.24, 21.06], [2.73, 2.44, 23.02], [6.14, 8.83, 21.96], [9.35, 6.41, 7.64], [4.74, 3.5, 4.18], [0.02, 5.78, 19.45], [3.01, 3.53, 16.29], [8.49, 7.19, 10.41], [10.6, 2.03, 7.49], [6.86, 4.99, 5.68], [7.15, 4.88, 22.84], [5.96, 1.71, 8.93], [2.89, 4.15, 12.85], [9.45, 4.49, 4.02], [1.78, 7.76, 7.86], [7.0, 0.11, 23.56], [2.58, 10.28, 18.22], [8.15, 2.32, 22.69], [0.43, 2.31, 25.85], [2.1, 1.35, 12.3], [1.91, 6.88, 16.21], [4.33, 4.6, 22.22], [3.91, 7.26, 3.15], [3.87, 5.22, 1.42], [4.17, 4.71, 8.08], [3.05, 9.38, 15.73], [5.61, 7.68, 15.96], [8.37, 0.55, 8.4], [5.49, 9.85, 17.4], [4.32, 10.28, 7.6], [6.35, 10.46, 14.69], [10.84, 8.09, 5.89], [5.99, 6.51, 11.13], [8.94, 8.92, 23.46], [3.4, 7.53, 14.01], [0.61, 4.07, 23.34], [6.8, 8.56, 19.25]]}, "run_times": ["r²SCAN relaxation (270 atoms): 64 s on 16 vCPUs (AMD EPYC).", "r²SCAN single point with a search for lower states in the DFT code (270 atoms): 129 s on 16 vCPUs (AMD EPYC).", "HSE06 relaxation (270 atoms): 32 s on one H200.", "HSE06 single point with a search for lower states in the DFT code (270 atoms): 598 s on 32 vCPUs (AMD EPYC).", "HISS single point with a search for lower states in the DFT code (270 atoms): 909 s on 32 vCPUs (Intel Xeon).", "TASK single point with a search for lower states in the DFT code (270 atoms): 136 s on 16 vCPUs (AMD EPYC)."]}